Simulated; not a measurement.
{"material": "Fd-3m SrPd₂(100) on Fm-3m NaBr(100)", "family": "metals on semiconductors and insulators", "design": {"substrate": "NaBr", "film": "SrPd2", "fit": 1}, "method": "One abrupt interface between two stoichiometric slabs in vacuum, at 0 K, with the film strained to the substrate. Indices are on the axes of each space group's standard setting. Each crystal was relaxed beforehand in r²SCAN+rVV10 in VASP. The learned potential PET-MAD ranked its faces and endings, and with D3 chose the arrangement, and but for magnetic metals and some other magnets set the film's thinning and inner displacements and each slab's far face, which DFT holds as they are. r²SCAN+rVV10 in our DFT code (PAW, 480 eV, dipole correction) relaxed up to 6 Å on each side of the interface, and the same atoms of each slab alone, for up to three pairs of endings. The values are those of the pair with the highest work of separation less the cost of its two cuts, which is the potential's less what the bare slabs gain in DFT. Band edges are those of the unstrained bulk crystals in HSE06, plus any spin–orbit shift from r²SCAN in VASP, lined up by the atoms' potentials in each slab's middle, and followed to the interface along any field there.", "check_against_measurements": {"summary": "The barriers were compared with published measurements on 249 pairs, whatever face was measured and with a pair's two barriers related by its measured gap, and were 0.45 eV off for electrons and 0.53 for holes (root mean square), with the largest misses on wide gaps. Their differences between two substrates under one metal beat predicting none, though for electrons only narrowly without the gaps of over 5 eV, but those between two metals on one substrate didn't: they were 0.44 eV off against 0.38, though 70% of those measured at 0.2 eV or more had the right sign. The works were compared with those of 62 pairs, mostly from liquid drops on ceramics or glass and then raised by 28% (the median by which the solid metals' calculated surface energies exceed their liquids' measured surface tensions), and were 0.76 J/m² too high on average, most of all on nitrides, SiC and diamond, and their differences were worse than predicting none (1.04 against 0.54 J/m²). The dipole is unchecked. Where two metals' barriers were calculated to differ by 0.65 eV or more, the measured difference was typically a third of that, so a ranking of metals is the calculation's, and may not hold in real contacts. The 25 electron barriers that were calculated at 0.6 eV or less, with 1.5 eV or more for holes, were 0.5 eV too low on average. About a fifth of the library was added after this comparison: most of its magnets, ordered alloys and semimetals, every crystal of over 24 atoms, and those with Pr, Nd or a noble gas. Eleven electron barriers with those metals, seven of them Cr's, were then 0.77 eV off, or 0.43 without Cr on BN, which was 2.2 eV too low. Three more were stopped unfinished.", "properties": {"electron barrier": {"bar": "missed, with an error in a change of substrate of 0.63 eV, against a bar of 0.40 and 1.31 for predicting no change", "least_change_taken_as_resolved": "0.65 eV"}, "hole barrier": {"bar": "missed, with an error in a change of substrate of 0.80 eV, against a bar of 0.40 and 1.71 for predicting no change", "least_change_taken_as_resolved": "0.8 eV"}}, "failed": {"a barrier's change between two metals on one substrate": "an error of 0.44 eV, against a bar of 0.40 and 0.38 for predicting no change", "work of separation": "an error in a change of 1.04 J/m², against a bar of 0.45 and 0.54 for predicting no change"}}, "known_limit": "Against measurements of liquid metals on crystals with a gap, this method's works of separation did worse than predicting no change. They are those of ideal, clean faces, and can be many times the measured ones, above all on diamond, SiC and nitrides. Our DFT code often warns that a k-mesh, which is shifted off Γ, lacks the crystal's symmetry. For 107 bulk crystals with that warning, the HSE06 gaps were within 0.1 eV of VASP's. Its effect on the slabs is untested.", "warnings": ["Nothing tests how far the two crystals would react in time, or whether this interface could be grown. Other faces, endings or oxygen contents can give very different values."], "substrate": {"formula": "NaBr", "space_group": "Fm-3m", "lattice_lengths_A": [5.89, 5.89, 5.89], "face": "(100)", "cells_in_the_ending": 1, "outer_planes_before_relaxing": "NaBr, NaBr at 2.9 Å", "on_the_relaxed_bare_face": "each element's outermost atom lies at a depth of 0.0 Å for Br and 0.1 Å for Na", "hse06_gap_eV": 5.34, "r2scan_rvv10_gap_without_spin_orbit_coupling_eV": 5.01, "spin_orbit_coupling_included": true, "bare_ionisation_energy_eV": 6.88, "bare_electron_affinity_eV": 1.54}, "film": {"formula": "SrPd2", "space_group": "Fd-3m", "lattice_lengths_A": [7.834, 7.834, 7.834], "face": "(100)", "cells_in_the_ending": 1, "outer_planes_before_relaxing": "Pd₂, Sr at 1.0 Å, Pd₂ at 2.0 Å, Sr at 2.9 Å", "on_the_relaxed_bare_face": "each element's outermost atom lies at a depth of 0.0 Å for Pd and 0.4 Å for Sr", "note": "The lattice lengths are the unstrained crystal's, and the bare levels the strained film's.", "bare_work_function_eV": 3.87}, "fit": "5 cells of SrPd₂(100) on 9 of NaBr(100), with [031] along [011], in 156.1 Å² and 216 atoms; the film is strained by +0.9% and +0.9% in the plane and −1.0% along its normal", "values": {"electron_barrier_eV": 1.26, "hole_barrier_eV": 4.08, "work_of_separation_J_per_m2": 0.52, "shortest_distance_across_A": 2.8, "interface_dipole_eV": 1.07}, "standard_errors": {}, "definitions": {"electron_barrier_eV": "The substrate's conduction edge less the Fermi level.", "hole_barrier_eV": "The Fermi level less the substrate's valence edge.", "work_of_separation_J_per_m2": "The energy to part the interface into two relaxed slabs, with the film still strained.", "shortest_distance_across_A": "The shortest distance between an atom of the substrate and one of the film.", "interface_dipole_eV": "How far joining raises the film's levels against the substrate's, from where a common vacuum level puts them."}, "search": ["the learned potential PET-MAD, with D3's dispersion, relaxed 30 placings of 3 pairs of endings, and has a work of separation of 0.70 J/m² for this one", "NaBr ends, before relaxing and in one cell of its face, in NaBr, NaBr at 2.9 Å", "SrPd₂ ends, before relaxing and in one cell of its face, in Pd₂, Sr at 1.0 Å, Pd₂ at 2.0 Å, Sr at 2.9 Å"], "other_endings": ["in the same DFT with SrPd₂ ending in Sr, Pd₂ at 1.0 Å, Sr at 2.0 Å, Pd₂ at 2.9 Å, which ranks 0.15 J/m² behind: electron barrier 0.96 eV, hole barrier 4.38 eV, dipole +0.01 eV and work of separation 0.38 J/m², with a bare work function of 2.52 eV for SrPd₂ and Sr–Br nearest across (its joined cell's furthest atom, of Na, moved 1.19 Å)", "in the same DFT with SrPd₂ ending in Pd, Sr at 1.0 Å, Pd₂ at 2.0 Å, Sr at 2.9 Å (the cut goes through a plane of Pd₂, and leaves it partly filled, with Pd), which ranks 0.17 J/m² behind: electron barrier 0.98 eV, hole barrier 4.35 eV, dipole +0.64 eV and work of separation 0.46 J/m², with a bare work function of 3.17 eV for SrPd₂ and Pd–Br nearest across (its joined cell's furthest atom, of Na, moved 0.57 Å)"], "bonding": "shortest distance across 2.80 Å (Pd–Br, the film's atom first); contacts within 1.17 times their covalent radii and 0.7 Å of both atoms' shortest: Pd–Br 5.1 per nm² at 2.80–2.93 Å, Pd–Na 7.7 per nm² at 2.83–3.25 Å, Sr–Br 3.2 per nm² at 3.14–3.39 Å, Sr–Na 2.6 per nm² at 3.61–3.65 Å", "structure": {"cell_A": [[12.495, 0.0, 0.0], [0.0, 12.495, 0.0], [0.0, 0.0, 44.8]], "symbols": "Na Br Na Br Na Br Na Br Na Br Na Br Na Br Na Br Na Br Na Br Na Br Na Br Na Br Na Br Na Br Na Br Na Br Na Br Na Br Na Br Na Br Na Br Na Br Na Br Na Br Na Br Na Br Na Br Na Br Na Br Na Br Na Br Na Br Na Br Na Br Na Br Na Br Na Br Na Br Na Br Na Br Na Br Na Br Na Br Na Br Na Br Na Br Na Br Na Br Na Br Na Br Na Br Na Br Na Br Na Br Na Br Na Br Na Br Na Br Na Br Na Br Na Br Na Br Sr Pd Pd Sr Pd Pd Sr Pd Pd Sr Pd Pd Sr Pd Pd Sr Pd Pd Sr Pd Pd Sr Pd Pd Sr Pd Pd Sr Pd Pd Sr Pd Pd Sr Pd Pd Sr Pd Pd Sr Pd Pd Sr Pd Pd Sr Pd Pd Sr Pd Pd Sr Pd Pd Sr Pd Pd Sr Pd Pd Sr Pd Pd Sr Pd Pd Sr Pd Pd Sr Pd Pd Sr Pd Pd Sr Pd Pd Sr Pd Pd Sr Pd Pd Sr Pd Pd Sr Pd Pd", "substrate_atoms": 126, "positions_from_the_learned_potential_A": [[0.0, 12.49, 7.09], [2.08, 2.08, 6.96], [2.09, 2.08, 9.95], [12.49, 12.49, 9.99], [0.0, 0.0, 12.92], [2.08, 2.08, 12.92], [2.08, 2.08, 15.87], [0.0, 0.0, 15.87], [0.0, 0.0, 18.81], [2.08, 2.08, 18.81], [2.05, 2.12, 21.7], [12.49, 0.0, 21.85], [12.49, 0.0, 24.69], [1.97, 2.2, 24.81], [0.0, 4.16, 7.09], [2.08, 6.24, 6.96], [2.09, 6.25, 9.95], [12.49, 4.16, 9.99], [0.0, 4.16, 12.92], [2.08, 6.25, 12.92], [2.08, 6.25, 15.87], [0.0, 4.16, 15.87], [0.0, 4.16, 18.81], [2.08, 6.25, 18.81], [2.1, 6.19, 21.7], [12.44, 4.16, 21.77], [12.25, 4.23, 24.55], [2.05, 6.02, 24.77], [0.0, 8.33, 7.09], [2.08, 10.41, 6.96], [2.09, 10.41, 9.95], [12.49, 8.33, 9.99], [0.0, 8.33, 12.92], [2.08, 10.41, 12.92], [2.08, 10.41, 15.87], [0.0, 8.33, 15.87], [0.0, 8.33, 18.81], [2.08, 10.41, 18.81], [2.11, 10.43, 21.66], [0.06, 8.34, 21.77], [0.25, 8.26, 24.55], [2.15, 10.5, 25.06], [4.17, 12.49, 7.09], [6.25, 2.08, 6.96], [6.26, 2.08, 9.95], [4.16, 12.49, 9.99], [4.16, 0.0, 12.92], [6.25, 2.08, 12.92], [6.25, 2.08, 15.87], [4.16, 0.0, 15.87], [4.16, 0.0, 18.81], [6.25, 2.08, 18.81], [6.31, 2.09, 21.7], [4.14, 0.04, 21.8], [4.16, 0.34, 24.58], [6.49, 2.02, 24.76], [4.17, 4.16, 7.09], [6.25, 6.24, 6.96], [6.26, 6.25, 9.95], [4.16, 4.16, 9.99], [4.16, 4.16, 12.92], [6.25, 6.25, 12.92], [6.25, 6.25, 15.87], [4.16, 4.16, 15.87], [4.16, 4.16, 18.81], [6.25, 6.25, 18.81], [6.25, 6.25, 21.68], [4.19, 4.13, 21.77], [4.26, 4.1, 24.59], [6.26, 6.25, 24.68], [4.17, 8.33, 7.09], [6.25, 10.41, 6.96], [6.26, 10.41, 9.95], [4.16, 8.33, 9.99], [4.16, 8.33, 12.92], [6.25, 10.41, 12.92], [6.25, 10.41, 15.87], [4.16, 8.33, 15.87], [4.16, 8.33, 18.81], [6.25, 10.41, 18.81], [6.18, 10.42, 21.7], [4.12, 8.33, 21.92], [4.1, 8.19, 24.91], [5.96, 10.5, 24.86], [8.33, 12.49, 7.09], [10.41, 2.08, 6.96], [10.42, 2.08, 9.95], [8.33, 12.49, 9.99], [8.33, 0.0, 12.92], [10.41, 2.08, 12.92], [10.41, 2.08, 15.87], [8.33, 0.0, 15.87], [8.33, 0.0, 18.81], [10.41, 2.08, 18.81], [10.38, 2.06, 21.66], [8.35, 12.45, 21.81], [8.31, 12.19, 24.61], [10.34, 2.0, 25.07], [8.33, 4.16, 7.09], [10.41, 6.24, 6.96], [10.42, 6.25, 9.95], [8.33, 4.16, 9.99], [8.33, 4.16, 12.92], [10.41, 6.25, 12.92], [10.41, 6.25, 15.87], [8.33, 4.16, 15.87], [8.33, 4.16, 18.81], [10.41, 6.25, 18.81], [10.39, 6.3, 21.69], [8.37, 4.17, 21.92], [8.4, 4.29, 24.93], [10.45, 6.47, 24.73], [8.33, 8.33, 7.09], [10.41, 10.41, 6.96], [10.42, 10.41, 9.95], [8.33, 8.33, 9.99], [8.33, 8.33, 12.92], [10.41, 10.41, 12.92], [10.41, 10.41, 15.87], [8.33, 8.33, 15.87], [8.33, 8.33, 18.81], [10.41, 10.41, 18.81], [10.45, 10.38, 21.7], [8.3, 8.37, 21.78], [8.25, 8.4, 24.61], [10.53, 10.3, 24.82], [8.8, 7.52, 37.84], [1.27, 6.88, 36.76], [11.35, 5.66, 36.77], [11.3, 8.77, 35.73], [3.19, 6.26, 34.9], [1.93, 8.78, 34.9], [0.06, 6.27, 33.86], [10.06, 8.15, 32.93], [0.06, 9.4, 32.93], [10.07, 5.02, 31.94], [11.91, 7.53, 30.99], [0.71, 5.02, 30.99], [1.28, 10.0, 29.99], [1.27, 6.93, 29.12], [11.35, 5.63, 29.11], [11.17, 8.97, 27.71], [3.14, 6.3, 27.24], [1.89, 8.76, 27.28], [11.3, 2.52, 37.84], [3.77, 1.88, 36.76], [1.35, 0.67, 36.77], [1.3, 3.77, 35.73], [5.69, 1.26, 34.9], [4.43, 3.78, 34.9], [2.56, 1.27, 33.86], [0.06, 3.15, 32.93], [2.56, 4.4, 32.93], [0.06, 0.03, 31.93], [1.95, 2.54, 31.0], [3.18, 12.48, 31.0], [3.78, 5.04, 30.03], [3.84, 1.81, 29.14], [1.31, 0.68, 29.15], [1.44, 3.62, 27.69], [5.65, 1.34, 27.23], [4.44, 3.84, 27.45], [3.8, 5.02, 37.84], [8.76, 4.38, 36.76], [6.35, 3.17, 36.77], [6.3, 6.27, 35.73], [10.69, 3.76, 34.9], [9.43, 6.28, 34.9], [7.56, 3.77, 33.86], [5.06, 5.65, 32.93], [7.56, 6.9, 32.93], [5.06, 2.52, 31.93], [6.93, 5.04, 31.02], [8.22, 2.52, 31.0], [8.83, 7.49, 30.02], [8.79, 4.46, 29.13], [6.35, 3.14, 29.17], [6.3, 6.28, 27.78], [10.72, 3.78, 27.29], [9.46, 6.25, 27.24], [6.3, 0.02, 37.84], [11.26, 11.87, 36.76], [8.85, 10.66, 36.77], [8.8, 1.27, 35.73], [0.69, 11.26, 34.9], [11.93, 1.28, 34.9], [10.06, 11.27, 33.86], [7.56, 0.65, 32.93], [10.06, 1.9, 32.93], [7.56, 10.02, 31.93], [9.44, 0.06, 31.01], [10.68, 10.01, 31.0], [11.35, 2.56, 30.0], [11.33, 11.88, 29.15], [8.79, 10.73, 29.16], [8.77, 1.34, 27.85], [0.72, 11.28, 27.32], [11.91, 1.29, 27.32], [1.3, 10.02, 37.84], [6.27, 9.37, 36.76], [3.85, 8.16, 36.77], [3.8, 11.27, 35.73], [8.19, 8.76, 34.9], [6.93, 11.28, 34.9], [5.06, 8.77, 33.86], [2.56, 10.64, 32.93], [5.06, 11.89, 32.93], [2.54, 7.53, 31.93], [4.4, 10.02, 31.0], [5.69, 7.51, 31.02], [6.29, 0.02, 30.0], [6.28, 9.4, 29.18], [3.82, 8.09, 29.13], [3.9, 11.14, 27.78], [8.17, 8.71, 27.45], [6.98, 11.22, 27.25]], "relaxed_positions_A": [[0.0, 12.49, 7.09], [2.08, 2.08, 6.96], [2.09, 2.08, 9.95], [12.49, 12.49, 9.99], [0.0, 0.0, 12.92], [2.08, 2.08, 12.92], [2.08, 2.08, 15.87], [0.0, 0.0, 15.87], [0.0, 0.0, 18.81], [2.08, 2.08, 18.81], [2.05, 2.13, 21.78], [12.5, 0.0, 21.81], [12.5, 0.01, 24.73], [1.97, 2.2, 24.75], [0.0, 4.16, 7.09], [2.08, 6.24, 6.96], [2.09, 6.25, 9.95], [12.49, 4.16, 9.99], [0.0, 4.16, 12.92], [2.08, 6.25, 12.92], [2.08, 6.25, 15.87], [0.0, 4.16, 15.87], [0.0, 4.16, 18.81], [2.08, 6.25, 18.81], [2.1, 6.2, 21.74], [12.43, 4.15, 21.73], [12.24, 4.22, 24.58], [2.04, 6.03, 24.65], [0.0, 8.33, 7.09], [2.08, 10.41, 6.96], [2.09, 10.41, 9.95], [12.49, 8.33, 9.99], [0.0, 8.33, 12.92], [2.08, 10.41, 12.92], [2.08, 10.41, 15.87], [0.0, 8.33, 15.87], [0.0, 8.33, 18.81], [2.08, 10.41, 18.81], [2.12, 10.44, 21.79], [0.07, 8.35, 21.73], [0.26, 8.28, 24.58], [2.18, 10.53, 24.99], [4.17, 12.49, 7.09], [6.25, 2.08, 6.96], [6.26, 2.08, 9.95], [4.16, 12.49, 9.99], [4.16, 0.0, 12.92], [6.25, 2.08, 12.92], [6.25, 2.08, 15.87], [4.16, 0.0, 15.87], [4.16, 0.0, 18.81], [6.25, 2.08, 18.81], [6.32, 2.1, 21.75], [4.14, 0.06, 21.76], [4.22, 0.33, 24.62], [6.5, 2.08, 24.67], [4.17, 4.16, 7.09], [6.25, 6.24, 6.96], [6.26, 6.25, 9.95], [4.16, 4.16, 9.99], [4.16, 4.16, 12.92], [6.25, 6.25, 12.92], [6.25, 6.25, 15.87], [4.16, 4.16, 15.87], [4.16, 4.16, 18.81], [6.25, 6.25, 18.81], [6.25, 6.25, 21.74], [4.2, 4.13, 21.74], [4.26, 4.12, 24.65], [6.27, 6.26, 24.66], [4.17, 8.33, 7.09], [6.25, 10.41, 6.96], [6.26, 10.41, 9.95], [4.16, 8.33, 9.99], [4.16, 8.33, 12.92], [6.25, 10.41, 12.92], [6.25, 10.41, 15.87], [4.16, 8.33, 15.87], [4.16, 8.33, 18.81], [6.25, 10.41, 18.81], [6.17, 10.41, 21.76], [4.13, 8.32, 21.83], [4.08, 8.19, 24.99], [5.99, 10.45, 24.71], [8.33, 12.49, 7.09], [10.41, 2.08, 6.96], [10.42, 2.08, 9.95], [8.33, 12.49, 9.99], [8.33, 0.0, 12.92], [10.41, 2.08, 12.92], [10.41, 2.08, 15.87], [8.33, 0.0, 15.87], [8.33, 0.0, 18.81], [10.41, 2.08, 18.81], [10.37, 2.06, 21.79], [8.35, 12.44, 21.76], [8.28, 12.2, 24.63], [10.32, 1.98, 24.99], [8.33, 4.16, 7.09], [10.41, 6.24, 6.96], [10.42, 6.25, 9.95], [8.33, 4.16, 9.99], [8.33, 4.16, 12.92], [10.41, 6.25, 12.92], [10.41, 6.25, 15.87], [8.33, 4.16, 15.87], [8.33, 4.16, 18.81], [10.41, 6.25, 18.81], [10.39, 6.3, 21.73], [8.37, 4.19, 21.82], [8.44, 4.31, 25.02], [10.46, 6.47, 24.63], [8.33, 8.33, 7.09], [10.41, 10.41, 6.96], [10.42, 10.41, 9.95], [8.33, 8.33, 9.99], [8.33, 8.33, 12.92], [10.41, 10.41, 12.92], [10.41, 10.41, 15.87], [8.33, 8.33, 15.87], [8.33, 8.33, 18.81], [10.41, 10.41, 18.81], [10.45, 10.38, 21.78], [8.3, 8.37, 21.74], [8.26, 8.41, 24.65], [10.54, 10.31, 24.75], [8.8, 7.52, 37.86], [1.27, 6.88, 36.79], [11.34, 5.67, 36.79], [11.3, 8.77, 35.75], [3.19, 6.26, 34.93], [1.93, 8.78, 34.93], [0.06, 6.28, 33.89], [10.05, 8.15, 32.96], [0.06, 9.4, 32.96], [10.07, 5.02, 31.96], [11.9, 7.54, 31.0], [0.71, 5.01, 31.0], [1.28, 10.0, 30.01], [1.26, 6.92, 29.11], [11.35, 5.63, 29.11], [11.17, 8.97, 27.74], [3.13, 6.3, 27.25], [1.9, 8.77, 27.27], [11.3, 2.53, 37.86], [3.76, 1.88, 36.79], [1.35, 0.67, 36.79], [1.3, 3.77, 35.75], [5.69, 1.27, 34.93], [4.43, 3.79, 34.93], [2.56, 1.28, 33.89], [0.06, 3.15, 32.96], [2.56, 4.4, 32.96], [0.06, 0.03, 31.96], [1.95, 2.55, 31.02], [3.18, 12.48, 31.03], [3.79, 5.05, 30.05], [3.82, 1.8, 29.15], [1.32, 0.67, 29.16], [1.44, 3.6, 27.72], [5.66, 1.33, 27.24], [4.43, 3.84, 27.46], [3.8, 5.02, 37.86], [8.76, 4.38, 36.79], [6.35, 3.17, 36.79], [6.3, 6.27, 35.75], [10.69, 3.77, 34.93], [9.43, 6.29, 34.93], [7.56, 3.78, 33.89], [5.06, 5.65, 32.96], [7.56, 6.9, 32.96], [5.06, 2.53, 31.96], [6.92, 5.04, 31.03], [8.22, 2.52, 31.02], [8.82, 7.5, 30.05], [8.77, 4.44, 29.13], [6.35, 3.13, 29.18], [6.3, 6.28, 27.8], [10.7, 3.77, 27.28], [9.48, 6.24, 27.24], [6.3, 0.03, 37.86], [11.26, 11.88, 36.79], [8.84, 10.67, 36.79], [8.8, 1.27, 35.75], [0.69, 11.26, 34.93], [11.92, 1.29, 34.93], [10.06, 11.27, 33.89], [7.56, 0.65, 32.96], [10.06, 1.9, 32.96], [7.56, 10.02, 31.96], [9.44, 0.07, 31.03], [10.67, 10.0, 31.02], [11.34, 2.56, 30.02], [11.31, 11.88, 29.16], [8.79, 10.75, 29.16], [8.78, 1.32, 27.88], [0.72, 11.3, 27.32], [11.9, 1.26, 27.33], [1.3, 10.02, 37.86], [6.26, 9.38, 36.79], [3.85, 8.17, 36.79], [3.8, 11.27, 35.75], [8.19, 8.76, 34.93], [6.93, 11.28, 34.93], [5.06, 8.77, 33.89], [2.56, 10.65, 32.96], [5.06, 11.9, 32.96], [2.55, 7.53, 31.96], [4.39, 10.03, 31.02], [5.68, 7.5, 31.03], [6.3, 0.03, 30.03], [6.26, 9.41, 29.18], [3.84, 8.11, 29.12], [3.85, 11.2, 27.86], [8.19, 8.71, 27.47], [6.96, 11.22, 27.25]], "largest_force_eV_per_A": 0.03}, "run_times": ["structure search with the learned potential PET-MAD and D3 (216 atoms): 373 s on 16 vCPUs (AMD EPYC).", "r²SCAN+rVV10 potentials and edges of a bulk crystal in our DFT code (2 atoms): 4 s on 16 vCPUs (AMD EPYC).", "HSE06 band edges of a bulk crystal in our DFT code (2 atoms): 5 s on 16 vCPUs (AMD EPYC).", "r²SCAN+rVV10 relaxation of a slab in our DFT code, 7 runs (90 to 216 atoms): 67 to 1,123 s each on 16 vCPUs (Intel Xeon).", "r²SCAN+rVV10 single point of a slab in our DFT code, 3 runs (216 atoms): 520 to 726 s each on 60 vCPUs (AMD EPYC, Intel Xeon).", "r²SCAN+rVV10 single point of a slab in our DFT code, 4 runs (90 to 126 atoms): 113 to 348 s each on 16 vCPUs (Intel Xeon)."]}